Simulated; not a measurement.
{"property": "the segregation of a surface solute to a step, and its effect on the step's energy", "crystal": "fcc Cu", "terrace": "(100)", "step": "the step along [011]", "guest": "Pd", "series": ["Solutes at the step along [011] on Cu(100), by the guest", "Pd as a solute at steps, by the surface and its step"], "method": "Plane-wave PAW DFT in VASP 6.6.1, in r²SCAN+rVV10, PBEsol and RPBE, with the datasets Cu and Pd (made for PBE), a cutoff of 400 eV and 0.3 eV of first-order Methfessel–Paxton smearing, from which the energies are extrapolated to none. In rVV10, b is 11.95. PBEsol relaxed the atoms, keeping their symmetry, until no force passed 0.017 eV/Å, with rough real-space projectors and 12 k-points in the whole zone. Each method's energy is a single point on that structure, stretched to the method's own bulk lattice, on 39 k-points in PBEsol and as dense a mesh in the others. The runs have no spin. There is no spin–orbit, zero-point or thermal term. No reconstruction was tried, though some real faces and edges have one. The slab is a (9 -1 1) vicinal face of 81 atoms, about 6 layers thick with its lowest 39 atoms held, whose terraces are 11.4 Å wide. It has one guest in each 7.6 Å along the steps. The k-mesh is about 1.4 times as dense each way as our usual one. All sites share that cell and k-mesh, and the single points have a dipole correction.", "definitions": "The guest took the place of one Cu atom in the top layer: in the terrace's middle, in the step's edge, or in its foot, which is the lower terrace's first bare row. It was also added against the step, where the next row would begin, and in each sort of hollow in the terrace's middle. Those slabs have one more Cu atom, which is counted at the bulk metal's energy, as if it came from a kink. Deeper sites, kinks and pairs of guests weren't tried, and any of them may lie lower. The binding is the lowest energy in the terrace's middle less the lowest at the step, so a positive one means that the guest gathers at steps. The ratio of occupancies is the Boltzmann factor of that alone, for dilute guests in equilibrium. The change in the step's energy is for moving one guest from the terraces to each 7.6 Å of step. Distances are PBEsol's, with the edge and the terrace's plane taken at the unrelaxed sites, and neighbours' coordinates are along the step, across it towards the lower terrace, and up from the terrace. A change in the work function is from the clean slab's, is converged only to about 0.04 eV, and is left out where a run's density hadn't settled enough for that.", "known_errors": "This method missed our check against 30 observations of whether a guest gathers at steps, which asked it to beat always guessing steps. The sign of r²SCAN+rVV10's binding was right in 27 of the 29 that it was run on, and PBEsol's and RPBE's in 28 of 30, exactly as many as by that guess. Every wrong sign was that of a binding within about 0.06 eV of zero, and r²SCAN+rVV10's for Fe in Pt compared unlike magnetic states. The test is weak: only two of the observed guests stay on terraces, several were seen as rows and not as single atoms, and it doesn't test the binding's size. Those counts are for our usual k-mesh. On a denser one, r²SCAN+rVV10's binding of S on Cu(100) goes from just under zero to 0.02 eV, which makes that sign wrong too. The cell's size is the largest numerical error that we found. In PBEsol tests of guests on Cu, Mo and Ru, terraces about 1.5 times as wide moved the binding by 0.01 to 0.12 eV, which is 5 to 40% of those over 0.1 eV. From five to seven layers, that of Cu in Mo ranged from 0.30 to 0.35 eV. From five to eight, that of In in Cu fell from 0.13 to 0.09 eV, though on a denser k-mesh only from 0.11 to 0.10. Denser meshes moved four guests' bindings by at most 0.02 eV (17%), but that of S on a thinner slab of Cu(100) from 0.03 to 0.06 eV. For 40 guests on Cu and Ag that we chose for their sensitivity to the mesh, one 1.4 times as dense each way as our usual one moved the bindings by a median of 0.03 eV and by at most 0.05 eV, and those over 0.1 eV by 4 to 30%. On Al, a mesh 1.7 times as dense each way as our usual one moved them by up to 0.05 eV, which took that of Ag from 0.25 to 0.20 eV (20%). Relaxing in each method moved those of In and O on Cu, which have no spin, by under 0.01 eV (5%). In r²SCAN+rVV10 it lowered that of Mo in Cu, whose moment differs between methods, by 0.03 eV (19%). Randomly moved starts found no lower site in four cases.", "binding_to_the_step_eV": {"r²SCAN+rVV10": 0.06, "PBEsol": 0.09, "RPBE": 0.05}, "agreement": "The methods agree on its sign, and their range is 49% of their mean.", "energies_relative_to_that_in_the_terrace_eV": {"in the edge": {"r²SCAN+rVV10": 0.01, "PBEsol": 0.02, "RPBE": -0.01}, "in the foot": {"r²SCAN+rVV10": -0.06, "PBEsol": -0.09, "RPBE": -0.05}, "added against the step": {"r²SCAN+rVV10": 0.4, "PBEsol": 0.44, "RPBE": 0.31}, "added on the terrace": {"r²SCAN+rVV10": 0.89, "PBEsol": 0.94, "RPBE": 0.66}}, "lowest_at_the_step": {"r²SCAN+rVV10": "in the foot", "PBEsol": "in the foot", "RPBE": "in the foot, or in the edge, within 0.05 eV"}, "check_of_the_k_mesh": "On the relaxations' mesh, which is about 2.1 times as coarse each way, PBEsol's binding changes by -11 meV (13%), and its energies relative to the terrace by up to 42 meV.", "log10_of_the_ratio_of_the_best_step_site's_occupancy_to_the_best_terrace_site's": {"25 °C": {"r²SCAN+rVV10": 1.0, "PBEsol": 1.4, "RPBE": 0.9}, "200 °C": {"r²SCAN+rVV10": 0.7, "PBEsol": 0.9, "RPBE": 0.6}, "400 °C": {"r²SCAN+rVV10": 0.5, "PBEsol": 0.6, "RPBE": 0.4}}, "change_in_the_step's_energy_at_this_coverage_meV_per_ang": {"r²SCAN+rVV10": -8, "PBEsol": -11, "RPBE": -7}, "clean_step_energy_from_thicker_slabs_meV_per_ang": {"r²SCAN+rVV10": 71, "PBEsol": 65, "RPBE": 46}, "sites": [{"site": 1, "place": "in the terrace", "nearest_atoms": "4 Cu of the terrace at 2.56 to 2.57 Å and 4 Cu beneath the surface at 2.59 Å", "above_the_terrace's_plane_ang": 0.09, "energy_relative_to_that_in_the_terrace_eV": {"r²SCAN+rVV10": 0.0, "PBEsol": 0.0, "RPBE": 0.0}, "change_in_the_work_function_eV": {"PBEsol": 0.05}, "neighbours_from_the_guest_ang": ["Cu 0.00 2.56 -0.13", "Cu 2.56 -0.01 -0.13", "Cu -2.56 -0.01 -0.13", "Cu 0.00 -2.57 -0.10", "Cu -1.26 -1.27 -1.86", "Cu 1.26 -1.27 -1.86", "Cu -1.26 1.25 -1.88", "Cu 1.26 1.25 -1.88"]}, {"site": 2, "place": "in the edge", "nearest_atoms": "1 Cu of the terrace at 2.53 Å, 2 Cu beneath the surface at 2.54 Å, 2 Cu of the edge at 2.56 Å and 2 Cu of the foot at 2.57 Å", "beyond_the_edge_ang": -0.06, "above_the_edge_ang": 0.05, "energy_relative_to_that_in_the_terrace_eV": {"r²SCAN+rVV10": 0.01, "PBEsol": 0.02, "RPBE": -0.01}, "neighbours_from_the_guest_ang": ["Cu 0.00 -2.53 -0.10", "Cu -1.26 -1.20 -1.85", "Cu 1.26 -1.20 -1.85", "Cu 2.56 0.01 -0.12", "Cu -2.56 0.01 -0.12", "Cu -1.27 1.37 -1.77", "Cu 1.27 1.37 -1.77"]}, {"site": 3, "place": "in the foot", "nearest_atoms": "2 Cu of the edge at 2.53 Å, 1 Cu of the terrace at 2.53 Å, 2 Cu of the foot at 2.56 Å and 5 Cu beneath the surface at 2.58 to 2.66 Å", "beyond_the_edge_ang": 1.35, "above_the_edge_ang": -1.64, "energy_relative_to_that_in_the_terrace_eV": {"r²SCAN+rVV10": -0.06, "PBEsol": -0.09, "RPBE": -0.05}, "neighbours_from_the_guest_ang": ["Cu 1.29 -1.47 1.60", "Cu -1.29 -1.47 1.60", "Cu 0.00 2.53 -0.17", "Cu 2.55 -0.06 -0.07", "Cu -2.55 -0.06 -0.07", "Cu -1.27 1.18 -1.91", "Cu 1.27 1.18 -1.91", "Cu 0.00 -2.64 -0.15", "Cu 1.26 -1.34 -1.92", "Cu -1.26 -1.34 -1.92"]}, {"site": 4, "place": "added against the step", "nearest_atoms": "2 Cu of the foot at 2.48 Å, 2 Cu of the terrace at 2.53 Å and 1 Cu of the edge at 2.54 Å", "beyond_the_edge_ang": 2.48, "above_the_edge_ang": -0.03, "energy_relative_to_that_in_the_terrace_eV": {"r²SCAN+rVV10": 0.4, "PBEsol": 0.44, "RPBE": 0.31}, "neighbours_from_the_guest_ang": ["Cu -1.30 -1.21 -1.74", "Cu 1.30 -1.21 -1.74", "Cu -1.28 1.33 -1.74", "Cu 1.28 1.33 -1.74", "Cu 0.00 -2.54 -0.04"]}, {"site": 5, "place": "added on the terrace", "nearest_atoms": "4 Cu of the terrace at 2.46 Å", "above_the_terrace's_plane_ang": 1.63, "energy_relative_to_that_in_the_terrace_eV": {"r²SCAN+rVV10": 0.89, "PBEsol": 0.94, "RPBE": 0.66}, "neighbours_from_the_guest_ang": ["Cu 1.30 -1.30 -1.63", "Cu -1.30 -1.30 -1.63", "Cu 1.30 1.29 -1.65", "Cu -1.30 1.29 -1.65"]}], "clean_slab_in_PBEsol": {"work_function_eV": 4.59, "atom_of_the_terrace": {"neighbours_within_3.0_ang": 8, "filled_d_states'_centre_relative_to_the_Fermi_level_eV": -2.44}, "atom_of_the_foot": {"neighbours_within_3.0_ang": 10, "filled_d_states'_centre_relative_to_the_Fermi_level_eV": -2.66}, "atom_of_the_edge": {"neighbours_within_3.0_ang": 7, "filled_d_states'_centre_relative_to_the_Fermi_level_eV": -2.41}}, "bulk_lattices_ang": {"r²SCAN+rVV10": {"a": 3.571}, "PBEsol": {"a": 3.57}, "RPBE": {"a": 3.677}}, "run_times": ["r²SCAN+rVV10 fit of a bulk lattice, in VASP (1 atoms): 269 s on 16 vCPUs (AMD EPYC).", "PBEsol fit of a bulk lattice, in VASP (1 atoms): 50 s on 16 vCPUs (AMD EPYC).", "RPBE fit of a bulk lattice, in VASP (1 atoms): 55 s on 16 vCPUs (AMD EPYC).", "PBEsol relaxation of a slab, in VASP (27 atoms): 529 s on 16 vCPUs (AMD EPYC).", "PBEsol relaxation of a slab, in VASP, 5 runs (81 to 82 atoms): 1,300 to 2,474 s each on 32 vCPUs (AMD EPYC, Intel Xeon).", "PBEsol single point of a slab, in VASP, 7 runs (81 to 82 atoms): 819 to 1,989 s each on 32 vCPUs (AMD EPYC, Intel Xeon).", "r²SCAN+rVV10 single point of a slab, in VASP, 5 runs (81 to 82 atoms): 1,765 to 4,613 s each on 32 vCPUs (AMD EPYC, Intel Xeon).", "RPBE single point of a slab, in VASP, 5 runs (81 to 82 atoms): 1,112 to 2,650 s each on 32 vCPUs (AMD EPYC, Intel Xeon)."]}